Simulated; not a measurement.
{"property": "how strain changes a point defect's energies", "host": "3C-SiC", "formula": "SiC", "defect": "a vacancy of C paired with a vacancy of Si", "symbol": "v_C–v_Si", "method": "Plane-wave PAW DFT, in a supercell of 256 sites with one k-point away from Γ, Gaussian smearing of 0.01 eV and no symmetry, at 0 K and without vibrations, dispersion or spin–orbit coupling. Each charge starts from its own lowest site, structure and spin, which a search of many sites, rebonded shapes and random moves had found in r²SCAN and HSE06, without strain and with an older build. Other low shapes or spins were tried again here, and any that came lower was taken. HSE06 relaxed the atoms to 0.005 eV/Å without strain, and to 0.01 at each strain of the series. DD-r²SCAN and r²SCAN each moved the atoms again, without strain. Each method has its own lattice and elastic constants, and its cutoff's middle is 390 eV in HSE06, 450 eV in DD-r²SCAN and 450 eV in r²SCAN. DD-r²SCAN is a dielectric-dependent global hybrid on r²SCAN, whose 15.3% of exact exchange is the inverse of r²SCAN's optical permittivity. G₀W₀ gives only the slope of the host's gap, on r²SCAN's orbitals and lattice and among 6×6×6 k-points. Each relaxed cell was searched for lower electronic states, with an open shell's net spin held. A strained one starts from the unstrained structure and magnetic order, so another form may come lower under strain. Dipoles come from the stress less the perfect supercell's, averaged over the defect's own symmetry. Charged formation energies have Kumagai and Oba's correction, with r²SCAN's static permittivity and its slope in the strain. Their dipoles take the band edge's own slope, in place of the program's estimated offset.", "known_error": "Against measurements, and as a share of their mean size, HSE06 missed the volumes of 12 dopants in Si, Ge, GaAs and diamond by 20% on average, the pressure shifts of 16 levels in Si, Ge, GaAs and InP by 19%, and the traceless dipoles of 6 defects in Si and diamond by 26%, with every clear sign right. Most of those levels' shifts are largely the band's own. No other host was checked, and so no oxide or nitride.", "definitions": "Strain and stress are positive in tension. The conventional cell's a lies along x and its b in the plane of x and y, and tensors are listed as xx, yy, zz, yz, xz and xy. The elastic dipole is minus the formation energy's slope in the strain, with the atoms' chemical potentials fixed. The relaxation volume is that energy's slope in the pressure, where 1 Å³ is 6.24 meV/GPa. It's the crystal's change of volume at a fixed number of sites. An atom's listed neighbours are only its nearest, and may leave out bonds that are over about a tenth longer. So these volumes and the series leave out the new site that a vacancy's atom may take elsewhere, which its formation volume and enthalpy would include. A charged defect's values depend on where its electrons go, and have the Fermi level tied to the valence band's top unless they name the conduction band. Where a strain splits either edge, dipoles and slopes take its mean, while the series takes the highest valence state and the lowest conduction one. Under biaxial strain the crystal is a film on the named plane with a free face, and under uniaxial stress a bar along the named direction with free sides, both by linear elasticity. Slopes are for the printed orientation under each equivalent plane or direction. The series takes at each sign the one that lowers the energy most, as if the defect could turn. Each charge is oriented and turned by itself, so the difference of two charges' printed slopes needn't be a level's.", "notes": [], "host_crystal": {"space_group": "F-43m", "a_b_c_Å": {"HSE06": [4.349, 4.349, 4.349], "DD-r²SCAN": [4.344, 4.344, 4.344], "r²SCAN": [4.357, 4.357, 4.357]}, "volume_per_atom_Å3": {"HSE06": 10.28, "DD-r²SCAN": 10.25, "r²SCAN": 10.34}, "bulk_modulus_GPa": {"HSE06": 232, "DD-r²SCAN": 235, "r²SCAN": 226}, "elastic_constants_in_HSE06_GPa": {"C11": 416, "C12": 140, "C44": 259}, "band_gap_eV": {"HSE06": 2.22, "DD-r²SCAN": 2.6, "r²SCAN": 1.72}, "gap_under_pressure_meV_per_GPa": {"HSE06": -2.6, "DD-r²SCAN": -1.9, "r²SCAN": -2.8, "G₀W₀": -0.7}, "dipole_to_add_per_unit_charge_for_the_conduction_band_in_HSE06_eV": [-0.6, -0.6, -0.6, 0.0, 0.0, 0.0]}, "states": [{"charge": 1, "net_spin_μB": 1, "structure_in_HSE06": {"point_group_within_0.04_Å": "m", "in_words": "A site of C, which in the perfect crystal has 4 neighbours at a mean 1.88 Å, is empty, with 3 Si at 1.91 Å from its middle. A site of Si, which in the perfect crystal has 4 neighbours at a mean 1.88 Å, is empty, with 3 C at 2.06 to 2.08 Å from its middle. The largest moments, in μB, are 0.57 on C, 0.57 on C and -0.52 on C.", "nearest_atoms_Å": ["Si 0.53 -1.66 1.66", "Si -1.66 -1.67 -0.53", "Si -1.66 0.53 1.67", "C -0.63 1.74 -1.74", "C 1.74 -0.65 -1.76", "C 1.74 1.76 0.65"]}, "elastic_dipole_eV": {"HSE06": [-0.5, 1.0, 1.0, -2.6, -3.9, 3.9], "DD-r²SCAN": [-0.3, 1.1, 1.1, -2.5, -3.8, 3.8], "r²SCAN": [-0.5, 1.1, 1.1, -2.4, -3.9, 3.9]}, "relaxation_volume_Å3": {"HSE06": 0.3, "DD-r²SCAN": 0.5, "r²SCAN": 0.4}, "relaxation_volume_with_the_Fermi_level_at_the_conduction_band_Å3": {"HSE06": -0.1, "DD-r²SCAN": 0.2, "r²SCAN": 0.0}, "slopes_of_the_formation_energy": {"meV_per_%_of_biaxial_strain": {"(0 0 1), (0 1 0)": {"HSE06": 2, "DD-r²SCAN": -1, "r²SCAN": 1}, "(1 0 0)": {"HSE06": -23, "DD-r²SCAN": -25, "r²SCAN": -26}}, "meV_per_%_of_strain_under_uniaxial_stress": {"[1 1 0], [1 0 -1], [0 1 -1]": {"HSE06": -36, "DD-r²SCAN": -37, "r²SCAN": -36}, "[1 -1 0], [1 0 1]": {"HSE06": 38, "DD-r²SCAN": 35, "r²SCAN": 37}, "[0 1 1]": {"HSE06": 12, "DD-r²SCAN": 10, "r²SCAN": 9}}}}, {"charge": 0, "net_spin_μB": 2, "structure_in_HSE06": {"point_group_within_0.04_Å": "3m", "in_words": "A site of C, which in the perfect crystal has 4 neighbours at a mean 1.88 Å, is empty, with 3 Si at 1.90 Å from its middle. A site of Si, which in the perfect crystal has 4 neighbours at a mean 1.88 Å, is empty, with 3 C at 2.01 Å from its middle. The largest moments, in μB, are 0.43 on C, 0.43 on C and 0.43 on C.", "nearest_atoms_Å": ["Si 0.52 1.66 -1.66", "Si -1.65 -0.52 -1.65", "Si -1.66 1.66 0.52", "C 1.71 -1.71 -0.60", "C 1.71 0.60 1.71", "C -0.60 -1.71 1.71"]}, "elastic_dipole_eV": {"HSE06": [-2.2, -2.2, -2.2, -3.7, 3.7, -3.7], "DD-r²SCAN": [-1.9, -1.9, -1.9, -3.7, 3.7, -3.7], "r²SCAN": [-1.6, -1.6, -1.6, -3.4, 3.4, -3.4]}, "relaxation_volume_Å3": {"HSE06": -1.5, "DD-r²SCAN": -1.3, "r²SCAN": -1.1}, "slopes_of_the_formation_energy": {"meV_per_%_of_biaxial_strain": {"(0 0 1), (0 1 0), (1 0 0)": {"HSE06": 29, "DD-r²SCAN": 26, "r²SCAN": 22}}, "meV_per_%_of_strain_under_uniaxial_stress": {"[1 1 0], [1 0 -1], [0 1 1]": {"HSE06": 50, "DD-r²SCAN": 48, "r²SCAN": 43}, "[1 -1 0], [0 1 -1], [1 0 1]": {"HSE06": -20, "DD-r²SCAN": -21, "r²SCAN": -20}}}}, {"charge": -1, "net_spin_μB": 1, "structure_in_HSE06": {"point_group_within_0.04_Å": "m", "in_words": "A site of Si, which in the perfect crystal has 4 neighbours at a mean 1.88 Å, is empty, with 3 C at 1.97 to 2.07 Å from its middle. A site of C, which in the perfect crystal has 4 neighbours at a mean 1.88 Å, is empty, with 3 Si at 1.88 to 1.89 Å from its middle. The largest moments, in μB, are 0.53 on C.", "nearest_atoms_Å": ["Si 1.64 -0.52 1.64", "Si 1.66 1.63 -0.53", "Si -0.53 1.62 1.66", "C -1.70 -1.66 0.60", "C 0.60 -1.66 -1.70", "C -1.74 0.64 -1.74"]}, "elastic_dipole_eV": {"HSE06": [-0.3, -4.7, -0.3, 2.9, -0.8, 2.9], "DD-r²SCAN": [0.0, -4.3, 0.0, 2.9, -0.9, 2.9], "r²SCAN": [0.0, -4.6, 0.0, 2.8, -1.2, 2.8]}, "relaxation_volume_Å3": {"HSE06": -1.2, "DD-r²SCAN": -1.0, "r²SCAN": -1.1}, "relaxation_volume_with_the_Fermi_level_at_the_conduction_band_Å3": {"HSE06": -0.8, "DD-r²SCAN": -0.7, "r²SCAN": -0.6}, "slopes_of_the_formation_energy": {"meV_per_%_of_biaxial_strain": {"(0 0 1), (1 0 0)": {"HSE06": 48, "DD-r²SCAN": 43, "r²SCAN": 46}, "(0 1 0)": {"HSE06": -25, "DD-r²SCAN": -29, "r²SCAN": -30}}, "meV_per_%_of_strain_under_uniaxial_stress": {"[1 1 0], [0 1 1]": {"HSE06": -2, "DD-r²SCAN": -4, "r²SCAN": -2}, "[1 -1 0], [0 1 -1]": {"HSE06": 53, "DD-r²SCAN": 49, "r²SCAN": 51}, "[1 0 -1]": {"HSE06": -21, "DD-r²SCAN": -24, "r²SCAN": -27}, "[1 0 1]": {"HSE06": -6, "DD-r²SCAN": -7, "r²SCAN": -5}}}}], "levels": [{"transition": "(+1/0)", "above_the_valence_band_eV": {"HSE06": 1.12, "DD-r²SCAN": 1.33, "r²SCAN": 0.73}, "growth_of_its_distance_from_the_valence_band_meV_per_GPa": {"HSE06": -11, "DD-r²SCAN": -11, "r²SCAN": -10}, "growth_of_its_distance_from_the_conduction_band_meV_per_GPa": {"HSE06": 9, "DD-r²SCAN": 9, "r²SCAN": 7}}, {"transition": "(0/-1)", "notes": ["In r²SCAN it lies outside the gap."], "above_the_valence_band_eV": {"HSE06": 2.11, "DD-r²SCAN": 2.28, "r²SCAN": 1.72}, "growth_of_its_distance_from_the_valence_band_meV_per_GPa": {"HSE06": 2, "DD-r²SCAN": 2, "r²SCAN": 0}, "growth_of_its_distance_from_the_conduction_band_meV_per_GPa": {"HSE06": -4, "DD-r²SCAN": -4, "r²SCAN": -3}}], "agreement_of_the_methods": "Each of the defect's volumes and slopes has 3 methods. Of the 17 that aren't close to zero, they agree on every sign, and their range is a median 16% of the largest size. They agree on the order of the charges' volumes.", "series_in_HSE06": {"hydrostatic_pressure": {"volume_change_%": [-1.5, 0.0, 1.5], "pressure_GPa": [3.59, 0.0, -3.38], "band_gap_eV": [2.214, 2.224, 2.232], "charge_+1": {"change_in_formation_energy_meV": [-3, 0, -19], "the_same_at_the_conduction_band_meV": [-13, 0, -10], "mean_distance_from_an_empty_site_of_C_to_its_neighbours_Å": [1.891, 1.913, 1.935], "mean_distance_from_an_empty_site_of_Si_to_its_neighbours_Å": [2.044, 2.073, 2.102]}, "charge_0": {"change_in_formation_energy_meV": [-44, 0, 21], "mean_distance_from_an_empty_site_of_C_to_its_neighbours_Å": [1.877, 1.899, 1.921], "mean_distance_from_an_empty_site_of_Si_to_its_neighbours_Å": [1.98, 2.009, 2.038]}, "charge_-1": {"change_in_formation_energy_meV": [-40, 0, 16], "mean_distance_from_an_empty_site_of_Si_to_its_neighbours_Å": [1.975, 2.003, 2.031], "mean_distance_from_an_empty_site_of_C_to_its_neighbours_Å": [1.862, 1.885, 1.908]}, "(+1/0)_above_the_valence_band_eV": [1.079, 1.12, 1.16], "(0/-1)_above_the_valence_band_eV": [2.119, 2.114, 2.109]}, "biaxial_strain_on_(0 0 1)_unless_another_is_named": {"strain_%": [-2.0, -1.0, 0.0, 1.0, 2.0], "stress_GPa": [-9.89, -4.78, 0.0, 4.47, 8.65], "volume_change_per_unit_strain": 1.33, "band_gap_eV": [2.02, 2.123, 2.224, 2.052, 1.89], "rise_of_the_valence_top_beyond_its_mean_slope_meV": [89, 42, 0, 77, 153], "what_spin–orbit_coupling_would_add_to_that_rise_meV": [-1, -1, 0, -5, -6], "charge_+1": {"plane": ["(0 0 1)", "(0 0 1)", null, "(1 0 0)", "(1 0 0)"], "change_in_formation_energy_meV": [-37, 12, 0, 31, 19], "the_same_at_the_conduction_band_meV": [-240, -89, 0, -141, -315], "mean_distance_from_an_empty_site_of_C_to_its_neighbours_Å": [1.875, 1.894, 1.913, 1.933, 1.952], "mean_distance_from_an_empty_site_of_Si_to_its_neighbours_Å": [2.016, 2.045, 2.073, 2.097, 2.119]}, "charge_0": {"change_in_formation_energy_meV": [-169, -55, 0, 4, -38], "mean_distance_from_an_empty_site_of_C_to_its_neighbours_Å": [1.861, 1.879, 1.899, 1.918, 1.938], "mean_distance_from_an_empty_site_of_Si_to_its_neighbours_Å": [1.958, 1.983, 2.009, 2.035, 2.059]}, "charge_-1": {"plane": ["(0 0 1)", "(0 0 1)", null, "(0 1 0)", "(0 1 0)"], "change_in_formation_energy_meV": [-341, -127, 0, -124, -285], "mean_distance_from_an_empty_site_of_Si_to_its_neighbours_Å": [1.943, 1.975, 2.003, 2.025, 2.047], "mean_distance_from_an_empty_site_of_C_to_its_neighbours_Å": [1.841, 1.863, 1.885, 1.903, 1.921]}, "(+1/0)_above_the_valence_band_eV": [0.988, 1.053, 1.12, 1.093, 1.064], "(0/-1)_above_the_valence_band_eV": [1.943, 2.042, 2.114, 1.987, 1.867]}, "uniaxial_stress_along_[1 1 0]_unless_another_is_named": {"strain_%": [-1.0, 0.0, 1.0], "stress_GPa": [-5.02, 0.0, 4.76], "volume_change_per_unit_strain": 0.7, "band_gap_eV": [2.122, 2.224, 2.128], "rise_of_the_valence_top_beyond_its_mean_slope_meV": [70, 0, 40], "what_spin–orbit_coupling_would_add_to_that_rise_meV": [-6, 0, -4], "charge_+1": {"direction": ["[1 -1 0]", null, "[1 1 0]"], "change_in_formation_energy_meV": [9, 0, -4], "the_same_at_the_conduction_band_meV": [-92, 0, -99], "mean_distance_from_an_empty_site_of_C_to_its_neighbours_Å": [1.9, 1.913, 1.92], "mean_distance_from_an_empty_site_of_Si_to_its_neighbours_Å": [2.053, 2.073, 2.082]}, "charge_0": {"direction": ["[1 1 0]", null, "[1 -1 0]"], "change_in_formation_energy_meV": [-70, 0, -28], "mean_distance_from_an_empty_site_of_C_to_its_neighbours_Å": [1.887, 1.899, 1.907], "mean_distance_from_an_empty_site_of_Si_to_its_neighbours_Å": [1.992, 2.009, 2.019]}, "charge_-1": {"direction": ["[1 -1 0]", null, "[1 0 -1]"], "change_in_formation_energy_meV": [-150, 0, -76], "mean_distance_from_an_empty_site_of_Si_to_its_neighbours_Å": [1.984, 2.003, 2.016], "mean_distance_from_an_empty_site_of_C_to_its_neighbours_Å": [1.872, 1.885, 1.896]}, "(+1/0)_above_the_valence_band_eV": [1.041, 1.12, 1.096], "(0/-1)_above_the_valence_band_eV": [2.034, 2.114, 2.066]}}, "run_times": ["r²SCAN relaxation and search for lower states of the perfect supercell, in the DFT code (256 atoms): 128 s on 8 vCPUs (AMD EPYC).", "r²SCAN relaxation, in the DFT code, 2 runs (254 atoms): 141 to 164 s each on 8 vCPUs (AMD EPYC).", "HSE06 relaxation and search for lower states of the perfect supercell, in the DFT code (256 atoms): 32 s on one H200.", "HSE06 relaxation and search for lower states, in the DFT code, 2 runs (254 atoms): 31 to 36 s each on one H200.", "HSE06 relaxations and searches for lower states under strain of the perfect supercell, in the DFT code, 5 runs (256 atoms): 43 to 83 s each on one H200.", "HSE06 relaxations and searches for lower states under strain of the perfect supercell, in the DFT code, 2 runs (256 atoms): 42 to 48 s each on one H100.", "HSE06 relaxations and searches for lower states under strain, in the DFT code, 3 runs (254 atoms): 142 to 199 s each on one H200.", "HSE06 relaxation and search for lower states, in the DFT code (254 atoms): 27 s on one H100.", "DD-r²SCAN relaxation and search for lower states of the perfect supercell, in the DFT code (256 atoms): 35 s on one H200.", "DD-r²SCAN relaxation and search for lower states, in the DFT code, 3 runs (254 atoms): 34 to 48 s each on one H200.", "r²SCAN relaxation and search for lower states, in the DFT code, 3 runs (254 atoms): 272 to 522 s each on 8 vCPUs (AMD EPYC)."]}